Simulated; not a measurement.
{"material": "Fm-3m CaF₂(110) on P-4m2 AlInP₂(100) [zincblende (110)]", "family": "junctions of semiconductors and insulators", "design": {"substrate": "AlInP2", "film": "CaF2", "fit": 1}, "method": "One abrupt interface between two stoichiometric slabs in vacuum, at 0 K, with the film strained to the substrate. Indices are on the axes of each space group's standard setting. Each crystal was relaxed beforehand in r²SCAN+rVV10 in VASP. The learned potential PET-MAD ranked its faces and endings, and with D3 chose the arrangement, and but for magnetic metals and some other magnets set the film's thinning and inner displacements and each slab's far face, which DFT holds as they are. r²SCAN+rVV10 in our DFT code (PAW, 480 eV, dipole correction) relaxed up to 6 Å on each side of the interface, and the same atoms of each slab alone, for up to three pairs of endings. The values are those of the pair with the highest work of separation less the cost of its two cuts, which is the potential's less what the bare slabs gain in DFT. Band edges are those of the unstrained bulk crystals in HSE06, plus any spin–orbit shift from r²SCAN in VASP, lined up by the atoms' potentials in each slab's middle, and followed to the interface along any field there.", "check_against_measurements": {"summary": "The valence offsets were compared with published measurements on 103 pairs, whatever face was measured, and the conduction offsets on 40, many of them derived from measured gaps. They were 0.91 and 0.93 eV off (root mean square). Half of the valence offsets were within 0.38 eV, but 19 missed by over 1 eV, and the worst by 3.9 eV. Sorted afterwards, those with a face that is said to be made neutral by a partly filled plane, or with a warning of a field, did no better than predicting no change, and those with a gap of over 6 eV were about 1.2 eV off. The work and the dipole are unchecked. About a fifth of the library was added after this comparison: most of its magnets, ordered alloys and semimetals, every crystal of over 24 atoms, and those with Pr, Nd or a noble gas.", "properties": {"valence offset": {"bar": "missed, with a mean error in a change of 0.92 eV, against a bar of 0.35 and 1.76 for predicting no change", "least_change_taken_as_resolved": "0.95 eV"}, "conduction offset": {"bar": "missed, with a mean error in a change of 0.70 eV, against a bar of 0.35 and 1.42 for predicting no change", "least_change_taken_as_resolved": "0.95 eV"}}}, "known_limit": "Our DFT code often warns that a k-mesh, which is shifted off Γ, lacks the crystal's symmetry. For 107 bulk crystals with that warning, the HSE06 gaps were within 0.1 eV of VASP's. Its effect on the slabs is untested.", "warnings": ["Under this face, AlInP₂'s ordered cell has planes with unlike shares of In and Al, where a random alloy's are alike. So its bare levels and the values belong to this ordering and ending, and needn't be the alloy's.", "AlInP₂ is a small ordered cell, which stands for a crystal whose mixed atoms are usually disordered. Its gap and band edges may differ from a random one's by a few tenths of an eV.", "Nothing tests how far the two crystals would react in time, or whether this interface could be grown. Other faces, endings or oxygen contents can give very different values."], "substrate": {"formula": "AlInP2", "space_group": "P-4m2", "lattice_lengths_A": [4.0, 4.0, 5.688], "face": "(100)", "cells_in_the_ending": 1, "outer_planes_before_relaxing": "AlP, InP at 2.0 Å", "on_the_relaxed_bare_face": "each element's outermost atom lies at a depth of 0.0 Å for P, 0.7 Å for Al and 2.1 Å for In", "hse06_gap_eV": 2.19, "r2scan_rvv10_gap_without_spin_orbit_coupling_eV": 1.84, "spin_orbit_coupling_included": true, "bare_ionisation_energy_eV": 5.96, "bare_electron_affinity_eV": 3.77}, "film": {"formula": "CaF2", "space_group": "Fm-3m", "lattice_lengths_A": [5.427, 5.427, 5.427], "face": "(110)", "cells_in_the_ending": 1, "outer_planes_before_relaxing": "CaF₂, CaF₂ at 1.9 Å", "on_the_relaxed_bare_face": "each element's outermost atom lies at a depth of 0.0 Å for F and 0.2 Å for Ca", "note": "The lattice lengths are the unstrained crystal's, and the bare levels the strained film's.", "hse06_gap_eV": 9.49, "r2scan_rvv10_gap_without_spin_orbit_coupling_eV": 7.94, "spin_orbit_coupling_included": false, "bare_ionisation_energy_eV": 8.78, "bare_electron_affinity_eV": -0.71}, "fit": "1 cell of CaF₂(110) on 1 of AlInP₂(100), with [1-10] along [010], in 22.7 Å² and 50 atoms; the film is strained by +4.8% and +4.2% in the plane and −3.9% along its normal", "values": {"valence_offset_eV": -5.37, "conduction_offset_eV": 1.93, "work_of_separation_J_per_m2": 1.3, "shortest_distance_across_A": 1.8, "interface_dipole_eV": -2.55, "alignment": "straddling (type I), with the lower conduction edge in AlInP₂ and the higher valence edge in AlInP₂"}, "standard_errors": {}, "definitions": {"valence_offset_eV": "The film's valence edge less the substrate's.", "conduction_offset_eV": "The film's conduction edge less the substrate's.", "work_of_separation_J_per_m2": "The energy to part the interface into two relaxed slabs, with the film still strained.", "shortest_distance_across_A": "The shortest distance between an atom of the substrate and one of the film.", "interface_dipole_eV": "How far joining raises the film's levels against the substrate's, from where a common vacuum level puts them."}, "search": ["the learned potential PET-MAD, with D3's dispersion, relaxed 32 placings of 2 pairs of endings, and has a work of separation of 1.44 J/m² for this one", "AlInP₂ ends, before relaxing and in one cell of its face, in AlP, InP at 2.0 Å", "CaF₂ ends, before relaxing and in one cell of its face, in CaF₂, CaF₂ at 1.9 Å", "AlInP₂'s indices are on its ordered cell's axes, and its (100) is the (110) face of its parent zincblende"], "other_endings": ["in the same DFT with AlInP₂ ending in InP, AlP at 2.0 Å, which ranks 0.45 J/m² behind: valence offset −5.01 eV, conduction offset +2.30 eV, dipole −2.00 eV and work of separation 0.85 J/m², with a bare ionisation energy of 5.78 eV for AlInP₂ and F–In nearest across (its joined cell's furthest atom, of F, moved 0.48 Å)"], "bonding": "shortest distance across 1.80 Å (F–Al, the film's atom first); contacts within 1.17 times their covalent radii and 0.7 Å of both atoms' shortest: F–Al 4.4 per nm² at 1.80 Å, Ca–P 4.4 per nm² at 2.87 Å", "structure": {"cell_A": [[4.0, 0.0, 0.0], [0.0, 5.688, 0.0], [0.0, 0.0, 50.4]], "symbols": "In P Al P In P Al P In P Al P In P Al P In P Al P Ca F F Ca F F Ca F F Ca F F Ca F F Ca F F Ca F F Ca F F Ca F F Ca F F", "substrate_atoms": 20, "positions_from_the_learned_potential_A": [[3.99, 5.27, 7.3], [1.99, 3.94, 6.72], [2.0, 2.82, 8.81], [4.0, 1.53, 8.86], [0.0, 5.67, 10.9], [2.0, 4.11, 10.85], [2.0, 2.84, 12.87], [0.0, 1.55, 12.87], [0.0, 0.0, 14.87], [2.0, 4.14, 14.87], [2.0, 2.84, 16.87], [0.0, 1.55, 16.87], [0.0, 0.0, 18.87], [2.0, 4.14, 18.87], [2.0, 2.84, 20.87], [0.0, 1.55, 20.86], [0.0, 0.02, 22.9], [2.0, 4.15, 22.83], [2.0, 2.69, 24.71], [4.0, 1.48, 24.96], [2.0, 2.06, 43.49], [0.0, 0.76, 43.68], [0.0, 3.36, 43.67], [4.0, 4.9, 41.92], [2.0, 3.51, 41.8], [2.0, 0.6, 41.8], [2.0, 2.06, 39.94], [0.0, 0.66, 39.99], [0.0, 3.46, 39.99], [4.0, 4.9, 38.13], [2.0, 3.51, 38.13], [2.0, 0.61, 38.13], [2.0, 2.06, 36.29], [4.0, 0.66, 36.29], [4.0, 3.45, 36.29], [4.0, 4.9, 34.44], [2.0, 3.51, 34.44], [2.0, 0.61, 34.44], [2.0, 2.06, 32.6], [4.0, 0.66, 32.6], [4.0, 3.45, 32.6], [0.0, 4.91, 30.78], [2.0, 3.48, 30.67], [2.0, 0.58, 30.76], [2.0, 1.99, 28.94], [0.0, 0.76, 29.01], [4.0, 3.5, 28.66], [4.0, 5.11, 27.05], [2.0, 3.74, 26.17], [2.0, 0.36, 27.39]], "relaxed_positions_A": [[3.99, 5.27, 7.3], [1.99, 3.94, 6.72], [2.0, 2.82, 8.81], [4.0, 1.53, 8.86], [0.0, 5.67, 10.9], [2.0, 4.11, 10.85], [2.0, 2.84, 12.87], [0.0, 1.55, 12.87], [0.0, 0.0, 14.87], [2.0, 4.14, 14.87], [2.0, 2.84, 16.87], [0.0, 1.55, 16.87], [0.0, 0.0, 18.87], [2.0, 4.14, 18.87], [2.0, 2.84, 20.86], [0.0, 1.54, 20.88], [0.0, 0.02, 22.91], [2.0, 4.14, 22.86], [2.0, 2.68, 24.73], [4.0, 1.47, 25.0], [2.0, 2.07, 43.37], [0.0, 0.77, 43.56], [0.0, 3.37, 43.55], [4.0, 4.92, 41.8], [2.0, 3.53, 41.68], [2.0, 0.62, 41.68], [2.0, 2.07, 39.82], [0.0, 0.67, 39.87], [0.0, 3.47, 39.87], [4.0, 4.92, 38.01], [2.0, 3.52, 38.01], [2.0, 0.62, 38.01], [2.0, 2.07, 36.17], [4.0, 0.68, 36.17], [4.0, 3.47, 36.17], [4.0, 4.92, 34.32], [2.0, 3.52, 34.32], [2.0, 0.62, 34.32], [2.0, 2.07, 32.48], [4.0, 0.68, 32.48], [4.0, 3.47, 32.48], [0.0, 4.93, 30.63], [2.0, 3.49, 30.6], [2.0, 0.59, 30.68], [2.0, 2.02, 28.81], [0.0, 0.84, 28.95], [4.0, 3.54, 28.65], [4.0, 5.08, 26.99], [2.0, 3.68, 26.22], [2.0, 0.21, 27.5]], "largest_force_eV_per_A": 0.056}, "notes_on_the_results": {"warnings": ["In the slab of CaF₂, the elements' potentials have shifted from the bulk's by amounts that differ by 0.29 eV, and their mean places its edges."]}, "run_times": ["structure search with the learned potential PET-MAD and D3 (50 atoms): 130 s on 16 vCPUs (AMD EPYC).", "r²SCAN+rVV10 potentials and edges of a bulk crystal in our DFT code, 2 runs (3 to 4 atoms): 5 to 9 s each on 16 vCPUs (AMD EPYC, Intel Xeon).", "HSE06 band edges of a bulk crystal in our DFT code, 2 runs (3 to 4 atoms): 5 to 7 s each on 16 vCPUs (AMD EPYC, Intel Xeon).", "r²SCAN+rVV10 relaxation of a slab in our DFT code, 5 runs (20 to 50 atoms): 20 to 199 s each on 16 vCPUs (AMD EPYC, Intel Xeon).", "r²SCAN+rVV10 single point of a slab in our DFT code, 5 runs (20 to 50 atoms): 8 to 87 s each on 16 vCPUs (AMD EPYC, Intel Xeon)."]}